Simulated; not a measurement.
{"formula": "Sc5Sn3S", "space_group": "P6_3/mcm", "property": "Bader charges", "method": {"name": "r²SCAN, with Bader's analysis of the density", "program": "our DFT code", "known_error": "In our tests on over 100 crystals, our DFT code's and VASP's mean charges of an element differed by 0.01 e in the median, and by about 0.3 e at most, in perchlorates, where our DFT code's match a calculation with all the electrons."}, "notes": ["Sites are numbered by element in the order of the structure's list, and are given only where an element's atoms differ by 0.05 e or more.", "A Bader charge is not an oxidation state: in a salt it's usually smaller, and in an alloy it also counts how the atoms share the space.", "Our own script averages the atoms' charges, and gives any maximum of the density on a bond between two like atoms of a non-metal or metalloid to those atoms.", "Electrons between the atoms, as in an electride, count as an atom's unless the density has a maximum there.", "The values leave out spin–orbit coupling."], "structure": {"cell": {"a": 8.505, "c": 6.243}, "sites": [["Sc", "4d", "1/3", "2/3", 0], ["Sc", "6g", 0.2428, 0, 0.25], ["Sn", "6g", 0.6, 0, 0.25], ["S", "2b", 0, 0, 0]], "relaxed_in": "r²SCAN", "starting_structure": "a guess, made by putting other elements into another crystal's structure, and relaxing or resizing it with learned potentials"}, "values": {"mean_charges_e": {"Sc": 1.48, "Sn": -1.96, "S": -1.53}, "charges_of_unlike_sites_e": {"Sc1": 1.39, "Sc2": 1.54}, "mean_basin_volumes_Å3": {"Sc": 12.5, "Sn": 37.0, "S": 22.3}}, "ground_state": {"method": "r²SCAN", "program": "our DFT code", "energy_above_hull_meV_per_atom": 0, "magnetic_order": "none"}, "run_times": {"this_property": ["Our DFT code, r²SCAN single point with Bader charges (18 atoms, 288 k-points): 16 s on 16 vCPUs (Intel Xeon)."]}}